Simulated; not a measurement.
{"property": "energy of slip along a plane", "host": "Pt", "host_structure": "fcc", "slip": "slip by 1/2[1 -1 0] on (1 1 0)", "series": ["The slip by 1/2[1 -1 0] on (1 1 0) in fcc crystals", "Slip in fcc Pt"], "definition": "It's the generalised stacking-fault energy: the excess over the perfect crystal, for each unit of area, as the crystal above a plane slips on that below. Its highest value is the unstable fault energy, and isn't a dislocation's Peierls barrier. On the straight path the atoms and the cell relax only along the normal. Its second half mirrors its first. No atom relaxes along the vector, and the plane keeps its smallest cell, so a lower route may exist.", "method": "r²SCAN, with plane waves and PAW, in a leaning periodic cell of 16 atoms with no vacuum, and one slip plane in its 22 Å. The learned potential PET-MAD mapped 121 shifts, up to 1.0 Å to either side of the straight path. It found no route over 4% lower, and r²SCAN's top fell by under 2% when it was shaken and freed sideways. The plane waves faded out smoothly about a cutoff of 570 eV, with Gaussian smearing of 0.2 eV, and energies are taken to zero width. It was relaxed on 16×12×2 (generalised) k-points, and its energy is on 31×22×4 (generalised). The DFT code's search for lower electronic states ran on each final structure, and included magnetic ones. PBEsol, RPBE and LDA repeated the highest points as single points on r²SCAN's structures, at 330, 330 and 330 eV. The structures were scaled by 0.994 for PBEsol, 1.013 for RPBE and 0.988 for LDA, which brings the pure host to that functional's own volume. There is no spin–orbit coupling, and no vibration or temperature. Neighbours are listed out to 3.40 Å, or to 1.22 times the nearest one's distance if that is more.", "known_errors": "The energy of slip hasn't been checked against measurements. Cells half as long again moved six curves' tops by 0.3% on average. A search on a wider grid, with about four times the points, found no lower unbroken path for any of 20 curves drawn at random.", "geometry_r2SCAN": {"vector_in_the_printed_cells_ang": [2.787, 0.0, 0.0], "its_length_ang": 2.787, "gap_between_the_atomic_planes_ang": 1.394}, "straight_path": {"highest_energy_mJ_per_m2": {"r2SCAN": 549, "PBEsol": 697, "RPBE": 537, "LDA": 711}, "agreement": "The methods agree on the sign. They span 174, or 28% of their mean size.", "its_share_of_the_vector": 0.5, "steepest_slope_r2SCAN_GPa": 7.91, "curve_r2SCAN": {"share_of_the_vector": [0.1, 0.2, 0.3, 0.4, 0.5], "energy_mJ_per_m2": [104, 319, 477, 537, 549], "restoring_stress_GPa": [7.08, 7.77, 3.9, 1.05, 0.0], "expansion_along_the_normal_ang": [0.01, 0.07, 0.16, 0.23, 0.25], "shortest_distance_across_the_plane_ang": ["Pt–Pt 2.68", "Pt–Pt 2.63", "Pt–Pt 2.61", "Pt–Pt 2.61", "Pt–Pt 2.61"]}, "at_the_highest_point_r2SCAN": {"on_the_coarser_mesh_mJ_per_m2": 560, "nearest_inequivalent_atoms": [{"element": "Pt", "height_ang": -5.01, "neighbours_ang": "11 Pt at 2.787, 1 Pt at 2.826", "bader_charge_e": 0.0}, {"element": "Pt", "height_ang": -3.61, "neighbours_ang": "1 Pt at 2.759, 7 Pt at 2.788, 4 Pt at 2.806", "bader_charge_e": 0.0}, {"element": "Pt", "height_ang": -2.18, "neighbours_ang": "4 Pt at 2.755, 2 Pt at 2.787, 4 Pt at 2.806, 1 Pt at 2.826, 2 Pt at 3.339", "bader_charge_e": 0.0}, {"element": "Pt", "height_ang": -0.85, "neighbours_ang": "2 Pt at 2.607, 5 Pt at 2.756, 2 Pt at 2.787, 2 Pt at 3.339", "bader_charge_e": -0.01}], "cell_ang": [[2.787, 0.0, 0.0], [0.0, 3.942, 0.0], [-1.394, 0.0, 22.549]], "atoms_ang": ["Pt 1.394 1.971 0.646", "Pt 0.000 0.000 2.036", "Pt 1.394 1.971 3.429", "Pt 0.000 0.000 4.823", "Pt 1.394 1.971 6.215", "Pt 0.000 0.000 7.611", "Pt 1.394 1.971 9.042", "Pt 0.000 0.000 10.370", "Pt 0.000 1.971 12.076", "Pt 1.394 0.000 13.403", "Pt 0.000 1.971 14.835", "Pt 1.394 0.000 16.230", "Pt 0.000 1.971 17.622", "Pt 1.394 0.000 19.016", "Pt 0.000 1.971 20.409", "Pt 1.394 0.000 21.799"]}}, "perfect_crystal_r2SCAN": {"space_group": "Fm-3m (225)", "unstrained_cell_to_which_the_indices_refer": {"a_ang": 3.942, "b_ang": 3.942, "c_ang": 3.942, "alpha": 90.0, "beta": 90.0, "gamma": 90.0}, "bulk_modulus_at_fixed_shape_and_sites_GPa": 271, "atoms": [{"element": "Pt", "neighbours_ang": "12 Pt at 2.787", "bader_charge_e": 0.0}]}, "run_times": ["r²SCAN relaxation of the perfect crystal, in the DFT code (1 atoms): 16 s on 8 vCPUs (AMD EPYC).", "a search of paths of slip on the learned potential PET-MAD (9 atoms): 21 s on 16 vCPUs (AMD EPYC).", "r²SCAN single points of the perfect crystal, in the DFT code, in which at least one calculation stopped for want of memory (16 atoms): 943 s on 8 vCPUs (AMD EPYC).", "r²SCAN relaxations and single points along a slip, in the DFT code, in which at least one calculation stopped for want of memory, 2 runs (16 atoms): 1,918 to 4,629 s each on 16 vCPUs (AMD EPYC, Intel Xeon 6975P-C).", "PBEsol search for the perfect crystal's volume, in the DFT code (1 atoms): 5 s on 8 vCPUs (AMD EPYC).", "PBEsol single points on r²SCAN's structures, in the DFT code (16 atoms): 231 s on 16 vCPUs (Intel Xeon 6975P-C).", "RPBE search for the perfect crystal's volume, in the DFT code (1 atoms): 5 s on 8 vCPUs (AMD EPYC).", "RPBE single points on r²SCAN's structures, in the DFT code (16 atoms): 279 s on 16 vCPUs (Intel Xeon).", "LDA search for the perfect crystal's volume, in the DFT code (1 atoms): 4 s on 8 vCPUs (AMD EPYC).", "LDA single points on r²SCAN's structures, in the DFT code (16 atoms): 257 s on 16 vCPUs (AMD EPYC)."]}